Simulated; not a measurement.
{"material": "P4₂/nmc HfO₂(101) on C222₁ Y₃TaO₇(110)", "family": "junctions of semiconductors and insulators", "design": {"substrate": "Y3TaO7", "film": "HfO2 P4_2/nmc", "fit": 1}, "method": "One abrupt interface between two stoichiometric slabs in vacuum, at 0 K, with the film strained to the substrate. Indices are on the axes of each space group's standard setting. Each crystal was relaxed beforehand in r²SCAN+rVV10 in VASP. The learned potential PET-MAD ranked its faces and endings, and with D3 chose the arrangement, and but for magnetic metals and some other magnets set the film's thinning and inner displacements and each slab's far face, which DFT holds as they are. r²SCAN+rVV10 in our DFT code (PAW, 480 eV, dipole correction) relaxed up to 6 Å on each side of the interface, and the same atoms of each slab alone, for up to three pairs of endings. The values are those of the pair with the highest work of separation less the cost of its two cuts, which is the potential's less what the bare slabs gain in DFT. Band edges are those of the unstrained bulk crystals in HSE06, plus any spin–orbit shift from r²SCAN in VASP, lined up by the atoms' potentials in each slab's middle, and followed to the interface along any field there.", "check_against_measurements": {"summary": "The valence offsets were compared with published measurements on 103 pairs, whatever face was measured, and the conduction offsets on 40, many of them derived from measured gaps. They were 0.91 and 0.93 eV off (root mean square). Half of the valence offsets were within 0.38 eV, but 19 missed by over 1 eV, and the worst by 3.9 eV. Sorted afterwards, those with a face that is said to be made neutral by a partly filled plane, or with a warning of a field, did no better than predicting no change, and those with a gap of over 6 eV were about 1.2 eV off. The work and the dipole are unchecked. About a fifth of the library was added after this comparison: most of its magnets, ordered alloys and semimetals, every crystal of over 24 atoms, and those with Pr, Nd or a noble gas.", "properties": {"valence offset": {"bar": "missed, with a mean error in a change of 0.92 eV, against a bar of 0.35 and 1.76 for predicting no change", "least_change_taken_as_resolved": "0.95 eV"}, "conduction offset": {"bar": "missed, with a mean error in a change of 0.70 eV, against a bar of 0.35 and 1.42 for predicting no change", "least_change_taken_as_resolved": "0.95 eV"}}}, "warnings": ["Nothing tests how far the two crystals would react in time, or whether this interface could be grown. Other faces, endings or oxygen contents can give very different values."], "caution": "Some of these results are doubtful; see the notes after them.", "substrate": {"formula": "Y3TaO7", "space_group": "C222_1", "lattice_lengths_A": [7.451, 10.467, 7.424], "face": "(110)", "cells_in_the_ending": 1, "outer_planes_before_relaxing": "O₃, Y₂ at 0.9 Å, Y₂ at 1.2 Å, O₃ at 1.9 Å (the cut goes through a plane of O₄, and leaves it partly filled, with O₃)", "on_the_relaxed_bare_face": "each element's outermost atom lies at a depth of 0.0 Å for O, 0.7 Å for Y and 4.0 Å for Ta", "hse06_gap_eV": 5.07, "r2scan_rvv10_gap_without_spin_orbit_coupling_eV": 4.06, "spin_orbit_coupling_included": true, "bare_ionisation_energy_eV": 7.09, "bare_electron_affinity_eV": 2.03}, "film": {"formula": "HfO2", "space_group": "P4_2/nmc", "lattice_lengths_A": [3.564, 3.564, 5.152], "face": "(101)", "cells_in_the_ending": 1, "outer_planes_before_relaxing": "O₂, Hf₂ at 0.9 Å, O₂ at 1.6 Å, O₂ at 3.1 Å", "on_the_relaxed_bare_face": "each element's outermost atom lies at a depth of 0.0 Å for O and 0.8 Å for Hf", "note": "The lattice lengths are the unstrained crystal's, and the bare levels the strained film's.", "hse06_gap_eV": 6.3, "r2scan_rvv10_gap_without_spin_orbit_coupling_eV": 5.16, "spin_orbit_coupling_included": true, "bare_ionisation_energy_eV": 8.06, "bare_electron_affinity_eV": 1.76}, "fit": "2 cells of HfO₂(101) on 1 of Y₃TaO₇(110), with [10-1] along [1-10], in 47.7 Å² and 150 atoms; the film is strained by +4.2% and +2.5% in the plane and −3.2% along its normal", "values": {"valence_offset_eV": -0.33, "conduction_offset_eV": 0.91, "work_of_separation_J_per_m2": 3.32, "shortest_distance_across_A": 2.01, "interface_dipole_eV": 0.63, "alignment": "straddling (type I), with the lower conduction edge in Y₃TaO₇ and the higher valence edge in Y₃TaO₇"}, "standard_errors": {}, "definitions": {"valence_offset_eV": "The film's valence edge less the substrate's.", "conduction_offset_eV": "The film's conduction edge less the substrate's.", "work_of_separation_J_per_m2": "The energy to part the interface into two relaxed slabs, with the film still strained.", "shortest_distance_across_A": "The shortest distance between an atom of the substrate and one of the film.", "interface_dipole_eV": "How far joining raises the film's levels against the substrate's, from where a common vacuum level puts them."}, "search": ["the learned potential PET-MAD, with D3's dispersion, relaxed 32 placings of 2 pairs of endings, and has a work of separation of 3.31 J/m² for this one", "Y₃TaO₇ ends, before relaxing and in one cell of its face, in O₃, Y₂ at 0.9 Å, Y₂ at 1.2 Å, O₃ at 1.9 Å (the cut goes through a plane of O₄, and leaves it partly filled, with O₃)", "HfO₂ ends, before relaxing and in one cell of its face, in O₂, Hf₂ at 0.9 Å, O₂ at 1.6 Å, O₂ at 3.1 Å"], "other_endings": ["in the same DFT with Y₃TaO₇ ending in O, O₃ at 1.5 Å, Y₂Ta₂ at 1.9 Å, O₃ at 2.3 Å (the cut goes through a plane of O₂, and leaves it partly filled, with O), which ranks 0.67 J/m² behind: valence offset −0.31 eV, conduction offset +0.93 eV, dipole −0.09 eV and work of separation 2.65 J/m², with a bare ionisation energy of 7.84 eV for Y₃TaO₇ and Hf–O nearest across (its joined cell's furthest atom, of O, moved 2.08 Å; less sure, for a rearranged joined cell)"], "bonding": "shortest distance across 2.01 Å (Hf–O, the film's atom first); contacts within 1.17 times their covalent radii and 0.7 Å of both atoms' shortest: Hf–O 6.3 per nm² at 2.01–2.13 Å, O–Y 12.6 per nm² at 2.31–2.52 Å", "structure": {"cell_A": [[6.424, 0.0, 0.0], [0.0, 7.424, 0.0], [0.0, 0.0, 51.2]], "symbols": "O O O O Ta Y Y Ta O O O O O O O Y Y Y Y O O O O O O O Ta Y Y Ta O O O O O O O Y Y Y Y O O O O O O O Ta Y Y Ta O O O O O O O Y Y Y Y O O O O O Hf Hf O O O O Hf Hf O O O O Hf Hf O O O O Hf Hf O O O O Hf Hf O O O O Hf Hf O O O O Hf Hf O O O O Hf Hf O O O O Hf Hf O O O O Hf Hf O O O O Hf Hf O O O O Hf Hf O O O O Hf Hf O O O O Hf Hf O O", "substrate_atoms": 66, "positions_from_the_learned_potential_A": [[3.73, 2.91, 6.76], [6.21, 7.15, 7.92], [3.83, 5.58, 8.03], [6.27, 4.0, 7.94], [4.36, 3.65, 8.23], [0.97, 1.96, 8.37], [1.39, 5.59, 8.37], [4.41, 7.37, 8.56], [2.57, 0.38, 8.2], [5.03, 1.82, 8.9], [2.39, 3.6, 8.98], [4.41, 7.16, 10.4], [4.54, 3.87, 10.44], [1.07, 1.75, 10.5], [1.11, 5.65, 10.56], [5.36, 1.85, 11.22], [2.41, 3.73, 11.22], [2.11, 7.42, 11.68], [5.49, 5.47, 11.63], [3.31, 1.87, 12.25], [3.4, 5.57, 12.3], [6.32, 0.19, 12.51], [6.19, 3.4, 12.6], [1.99, 7.24, 14.0], [5.91, 5.57, 14.09], [1.94, 4.02, 14.15], [0.06, 3.71, 14.49], [3.05, 1.91, 14.49], [3.49, 5.62, 14.5], [0.05, 0.0, 14.5], [4.6, 0.31, 14.84], [0.63, 1.86, 14.9], [4.55, 3.52, 14.99], [0.35, 7.12, 16.39], [0.22, 3.9, 16.48], [3.14, 1.86, 16.69], [3.22, 5.57, 16.75], [1.03, 1.8, 17.32], [4.43, 3.71, 17.37], [4.21, 0.0, 17.69], [1.19, 5.51, 17.74], [5.42, 1.86, 18.31], [5.5, 5.57, 18.37], [2.0, 0.19, 18.58], [1.87, 3.4, 18.67], [4.09, 7.22, 20.08], [1.62, 5.57, 20.17], [4.05, 3.99, 20.19], [2.17, 3.7, 20.57], [5.16, 1.91, 20.54], [5.6, 5.59, 20.56], [2.17, 7.42, 20.58], [0.28, 0.28, 20.91], [2.78, 1.85, 20.98], [0.24, 3.51, 21.04], [2.39, 7.19, 22.5], [2.34, 3.88, 22.56], [5.32, 1.83, 22.74], [5.3, 5.59, 22.76], [3.24, 1.85, 23.43], [0.03, 3.68, 23.52], [6.41, 0.02, 23.61], [3.28, 5.54, 23.78], [1.26, 1.83, 24.47], [1.07, 5.57, 24.33], [4.21, 0.14, 24.62], [2.96, 3.31, 44.44], [5.71, 1.92, 44.11], [1.6, 2.09, 43.44], [4.75, 3.77, 43.62], [0.82, 3.87, 42.95], [3.41, 1.54, 42.62], [5.0, 3.47, 41.63], [1.26, 2.0, 41.26], [3.63, 1.95, 40.65], [0.4, 3.89, 40.77], [2.8, 3.77, 40.15], [5.48, 1.68, 39.84], [0.58, 3.7, 38.72], [3.3, 1.85, 38.42], [5.7, 1.85, 37.81], [2.45, 3.71, 37.92], [4.85, 3.7, 37.32], [1.15, 1.85, 37.01], [2.66, 3.7, 35.88], [5.38, 1.85, 35.58], [1.36, 1.85, 34.97], [4.53, 3.71, 35.08], [0.51, 3.7, 34.48], [3.23, 1.85, 34.17], [4.74, 3.7, 33.04], [1.03, 1.85, 32.74], [3.43, 1.85, 32.14], [0.19, 3.71, 32.25], [2.59, 3.7, 31.65], [5.31, 1.85, 31.34], [0.41, 3.87, 30.2], [3.07, 1.85, 29.9], [5.31, 1.85, 29.3], [2.29, 3.74, 29.36], [4.58, 3.74, 28.85], [0.76, 1.82, 28.63], [2.46, 3.29, 27.27], [5.07, 1.85, 27.01], [0.92, 1.84, 26.58], [4.36, 3.81, 26.6], [0.12, 3.72, 26.02], [4.23, 3.55, 24.61], [2.96, 7.02, 44.44], [5.71, 5.63, 44.11], [1.6, 5.8, 43.44], [4.75, 0.06, 43.62], [0.82, 0.16, 42.95], [3.41, 5.25, 42.62], [5.0, 7.18, 41.63], [1.26, 5.72, 41.26], [3.63, 5.66, 40.65], [0.4, 0.18, 40.77], [2.8, 0.06, 40.15], [5.48, 5.39, 39.84], [0.58, 7.41, 38.72], [3.3, 5.57, 38.42], [5.7, 5.56, 37.81], [2.45, 7.42, 37.92], [4.85, 7.42, 37.32], [1.15, 5.56, 37.01], [2.66, 7.41, 35.88], [5.38, 5.57, 35.58], [1.36, 5.56, 34.97], [4.53, 7.42, 35.08], [0.51, 7.42, 34.48], [3.23, 5.56, 34.17], [4.74, 7.41, 33.04], [1.03, 5.57, 32.74], [3.43, 5.56, 32.14], [0.19, 7.42, 32.25], [2.59, 7.42, 31.65], [5.31, 5.56, 31.34], [0.41, 7.24, 30.21], [3.08, 5.56, 29.94], [5.68, 5.56, 29.35], [2.27, 7.4, 29.36], [4.58, 7.39, 28.85], [1.16, 5.57, 28.42], [2.46, 0.42, 27.26], [5.32, 5.55, 27.2], [1.03, 5.55, 26.37], [4.36, 7.3, 26.61], [0.12, 7.39, 26.02], [3.11, 5.55, 26.08]], "relaxed_positions_A": [[3.73, 2.91, 6.76], [6.21, 7.15, 7.92], [3.83, 5.58, 8.03], [6.27, 4.0, 7.94], [4.36, 3.65, 8.23], [0.97, 1.96, 8.37], [1.39, 5.59, 8.37], [4.41, 7.37, 8.56], [2.57, 0.38, 8.2], [5.03, 1.82, 8.9], [2.39, 3.6, 8.98], [4.41, 7.16, 10.4], [4.54, 3.87, 10.44], [1.07, 1.75, 10.5], [1.11, 5.65, 10.56], [5.36, 1.85, 11.22], [2.41, 3.73, 11.22], [2.11, 7.42, 11.68], [5.49, 5.47, 11.63], [3.31, 1.87, 12.25], [3.4, 5.57, 12.3], [6.32, 0.19, 12.51], [6.19, 3.4, 12.6], [1.99, 7.24, 14.0], [5.91, 5.57, 14.09], [1.94, 4.02, 14.15], [0.06, 3.71, 14.49], [3.05, 1.91, 14.49], [3.49, 5.62, 14.5], [0.05, 0.0, 14.5], [4.6, 0.31, 14.84], [0.63, 1.86, 14.9], [4.55, 3.52, 14.99], [0.35, 7.12, 16.39], [0.22, 3.9, 16.48], [3.14, 1.86, 16.69], [3.22, 5.57, 16.75], [1.03, 1.8, 17.32], [4.43, 3.71, 17.37], [4.21, 0.0, 17.69], [1.19, 5.51, 17.74], [5.42, 1.86, 18.31], [5.5, 5.57, 18.37], [2.0, 0.19, 18.58], [1.87, 3.4, 18.67], [4.09, 7.22, 20.08], [1.61, 5.57, 20.18], [4.05, 4.0, 20.2], [2.17, 3.7, 20.57], [5.15, 1.91, 20.54], [5.6, 5.59, 20.56], [2.16, 7.43, 20.58], [0.28, 0.29, 20.9], [2.77, 1.85, 20.98], [0.23, 3.51, 21.03], [2.38, 7.19, 22.5], [2.33, 3.88, 22.56], [5.31, 1.83, 22.74], [5.3, 5.59, 22.76], [3.22, 1.85, 23.42], [0.02, 3.68, 23.51], [6.39, 0.03, 23.6], [3.27, 5.54, 23.78], [1.25, 1.84, 24.47], [1.06, 5.57, 24.33], [4.22, 0.14, 24.62], [2.95, 3.31, 44.42], [5.7, 1.91, 44.1], [1.59, 2.08, 43.42], [4.75, 3.76, 43.6], [0.81, 3.86, 42.94], [3.4, 1.53, 42.61], [4.99, 3.46, 41.61], [1.25, 2.0, 41.24], [3.62, 1.95, 40.63], [0.4, 3.89, 40.76], [2.79, 3.77, 40.13], [5.47, 1.67, 39.83], [0.57, 3.69, 38.7], [3.29, 1.85, 38.4], [5.69, 1.84, 37.8], [2.45, 3.7, 37.91], [4.84, 3.7, 37.31], [1.14, 1.84, 37.0], [2.65, 3.69, 35.87], [5.37, 1.85, 35.56], [1.35, 1.84, 34.96], [4.52, 3.7, 35.07], [0.5, 3.7, 34.47], [3.22, 1.84, 34.16], [4.73, 3.69, 33.03], [1.02, 1.85, 32.73], [3.43, 1.84, 32.12], [0.18, 3.7, 32.23], [2.58, 3.7, 31.63], [5.3, 1.84, 31.32], [0.4, 3.87, 30.19], [3.07, 1.84, 29.88], [5.29, 1.85, 29.28], [2.28, 3.73, 29.35], [4.57, 3.74, 28.85], [0.75, 1.83, 28.63], [2.46, 3.27, 27.26], [5.05, 1.84, 27.02], [0.91, 1.85, 26.58], [4.36, 3.81, 26.6], [0.12, 3.72, 26.03], [4.23, 3.55, 24.61], [2.95, 7.02, 44.42], [5.7, 5.63, 44.1], [1.59, 5.8, 43.42], [4.75, 0.05, 43.6], [0.81, 0.15, 42.94], [3.4, 5.25, 42.61], [4.99, 7.18, 41.61], [1.25, 5.71, 41.24], [3.62, 5.66, 40.63], [0.4, 0.17, 40.76], [2.79, 0.05, 40.13], [5.47, 5.39, 39.83], [0.57, 7.41, 38.7], [3.29, 5.56, 38.4], [5.69, 5.56, 37.8], [2.45, 7.41, 37.91], [4.84, 7.41, 37.31], [1.14, 5.56, 37.0], [2.65, 7.41, 35.87], [5.37, 5.56, 35.56], [1.35, 5.56, 34.96], [4.52, 7.41, 35.07], [0.5, 7.41, 34.47], [3.22, 5.56, 34.16], [4.73, 7.41, 33.03], [1.02, 5.56, 32.73], [3.43, 5.56, 32.12], [0.18, 7.41, 32.23], [2.58, 7.41, 31.63], [5.3, 5.56, 31.32], [0.4, 7.24, 30.19], [3.07, 5.56, 29.94], [5.68, 5.56, 29.34], [2.27, 7.39, 29.35], [4.57, 7.37, 28.85], [1.16, 5.56, 28.42], [2.45, 0.42, 27.26], [5.32, 5.55, 27.19], [1.02, 5.55, 26.36], [4.35, 7.3, 26.61], [0.11, 7.39, 26.03], [3.1, 5.55, 26.09]], "largest_force_eV_per_A": 0.012}, "notes_on_the_results": {"warnings": ["Y₃TaO₇'s bare levels, and so the dipole, are those of its partly filled plane, and may be far from a real surface's. So may the line-up, where the crystals hardly bond.", "The joined cell has rearranged, moving an atom of O in HfO₂ by 2.3 Å, and another search could end elsewhere."]}, "run_times": ["structure search with the learned potential PET-MAD and D3 (150 atoms): 416 s on 16 vCPUs (AMD EPYC).", "r²SCAN+rVV10 potentials and edges of a bulk crystal in our DFT code, 2 runs (6 to 22 atoms): 4 to 15 s each on 16 vCPUs (AMD EPYC).", "HSE06 band edges of a bulk crystal in our DFT code (22 atoms): 13 s on 60 vCPUs (AMD EPYC).", "HSE06 band edges of a bulk crystal in our DFT code (6 atoms): 7 s on 16 vCPUs (AMD EPYC).", "r²SCAN+rVV10 relaxation of a slab in our DFT code, 5 runs (66 to 150 atoms): 52 to 561 s each on 16 vCPUs (AMD EPYC, Intel Xeon).", "r²SCAN+rVV10 single point of a slab in our DFT code, 5 runs (66 to 150 atoms): 34 to 254 s each on 16 vCPUs (AMD EPYC, Intel Xeon)."]}